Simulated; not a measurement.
{"material": "I4/mmm TaNi₂(001) on R-3m LaCuO₂(01-12)", "family": "metals on semiconductors and insulators", "design": {"substrate": "LaCuO2", "film": "TaNi2", "fit": 1}, "method": "One abrupt interface between two stoichiometric slabs in vacuum, at 0 K, with the film strained to the substrate. Indices are on the axes of each space group's standard setting. Each crystal was relaxed beforehand in r²SCAN+rVV10 in VASP. The learned potential PET-MAD ranked its faces and endings, and with D3 chose the arrangement, and but for magnetic metals and some other magnets set the film's thinning and inner displacements and each slab's far face, which DFT holds as they are. r²SCAN+rVV10 in our DFT code (PAW, 480 eV, dipole correction) relaxed up to 6 Å on each side of the interface, and the same atoms of each slab alone, for up to three pairs of endings. The values are those of the pair with the highest work of separation less the cost of its two cuts, which is the potential's less what the bare slabs gain in DFT. Band edges are those of the unstrained bulk crystals in HSE06, plus any spin–orbit shift from r²SCAN in VASP, lined up by the atoms' potentials in each slab's middle, and followed to the interface along any field there.", "check_against_measurements": {"summary": "The barriers were compared with published measurements on 249 pairs, whatever face was measured and with a pair's two barriers related by its measured gap, and were 0.45 eV off for electrons and 0.53 for holes (root mean square), with the largest misses on wide gaps. Their differences between two substrates under one metal beat predicting none, though for electrons only narrowly without the gaps of over 5 eV, but those between two metals on one substrate didn't: they were 0.44 eV off against 0.38, though 70% of those measured at 0.2 eV or more had the right sign. The works were compared with those of 62 pairs, mostly from liquid drops on ceramics or glass and then raised by 28% (the median by which the solid metals' calculated surface energies exceed their liquids' measured surface tensions), and were 0.76 J/m² too high on average, most of all on nitrides, SiC and diamond, and their differences were worse than predicting none (1.04 against 0.54 J/m²). The dipole is unchecked. Where two metals' barriers were calculated to differ by 0.65 eV or more, the measured difference was typically a third of that, so a ranking of metals is the calculation's, and may not hold in real contacts. The 25 electron barriers that were calculated at 0.6 eV or less, with 1.5 eV or more for holes, were 0.5 eV too low on average. About a fifth of the library was added after this comparison: most of its magnets, ordered alloys and semimetals, every crystal of over 24 atoms, and those with Pr, Nd or a noble gas. Eleven electron barriers with those metals, seven of them Cr's, were then 0.77 eV off, or 0.43 without Cr on BN, which was 2.2 eV too low. Three more were stopped unfinished.", "properties": {"electron barrier": {"bar": "missed, with an error in a change of substrate of 0.63 eV, against a bar of 0.40 and 1.31 for predicting no change", "least_change_taken_as_resolved": "0.65 eV"}, "hole barrier": {"bar": "missed, with an error in a change of substrate of 0.80 eV, against a bar of 0.40 and 1.71 for predicting no change", "least_change_taken_as_resolved": "0.8 eV"}}, "failed": {"a barrier's change between two metals on one substrate": "an error of 0.44 eV, against a bar of 0.40 and 0.38 for predicting no change", "work of separation": "an error in a change of 1.04 J/m², against a bar of 0.45 and 0.54 for predicting no change"}}, "known_limit": "Against measurements of liquid metals on crystals with a gap, this method's works of separation did worse than predicting no change. They are those of ideal, clean faces, and can be many times the measured ones, above all on diamond, SiC and nitrides. Our DFT code often warns that a k-mesh, which is shifted off Γ, lacks the crystal's symmetry. For 107 bulk crystals with that warning, the HSE06 gaps were within 0.1 eV of VASP's. Its effect on the slabs is untested.", "warnings": ["Nothing tests how far the two crystals would react in time, or whether this interface could be grown. Other faces, endings or oxygen contents can give very different values."], "caution": "Some of these results are doubtful; see the notes after them.", "substrate": {"formula": "LaCuO2", "space_group": "R-3m", "lattice_lengths_A": [3.832, 3.832, 16.906], "face": "(01-12)", "cells_in_the_ending": 1, "outer_planes_before_relaxing": "O, LaCu at 0.7 Å, O at 1.3 Å", "on_the_relaxed_bare_face": "each element's outermost atom lies at a depth of 0.0 Å for O, 0.5 Å for La and 0.6 Å for Cu", "hse06_gap_eV": 3.82, "r2scan_rvv10_gap_without_spin_orbit_coupling_eV": 2.72, "spin_orbit_coupling_included": true, "bare_ionisation_energy_eV": 5.32, "bare_electron_affinity_eV": 1.51}, "film": {"formula": "TaNi2", "space_group": "I4/mmm", "lattice_lengths_A": [3.135, 3.135, 7.807], "face": "(001)", "cells_in_the_ending": 1, "outer_planes_before_relaxing": "Ni, Ta at 1.3 Å, Ni at 2.6 Å", "on_the_relaxed_bare_face": "each element's outermost atom lies at a depth of 0.0 Å for Ni and 1.2 Å for Ta", "note": "The lattice lengths are the unstrained crystal's, and the bare levels the strained film's.", "bare_work_function_eV": 5.21}, "fit": "7 cells of TaNi₂(001) on 3 of LaCuO₂(01-12), with [2-10] along [20-2-1], in 69.6 Å² and 135 atoms; the film is strained by +3.3% and −2.1% in the plane and −0.3% along its normal", "values": {"electron_barrier_eV": 1.87, "hole_barrier_eV": 1.95, "work_of_separation_J_per_m2": 1.98, "shortest_distance_across_A": 1.85, "interface_dipole_eV": 1.83}, "standard_errors": {}, "definitions": {"electron_barrier_eV": "The substrate's conduction edge less the Fermi level.", "hole_barrier_eV": "The Fermi level less the substrate's valence edge.", "work_of_separation_J_per_m2": "The energy to part the interface into two relaxed slabs, with the film still strained.", "shortest_distance_across_A": "The shortest distance between an atom of the substrate and one of the film.", "interface_dipole_eV": "How far joining raises the film's levels against the substrate's, from where a common vacuum level puts them."}, "search": ["the learned potential PET-MAD, with D3's dispersion, relaxed 32 placings, and has a work of separation of 2.05 J/m² for this one", "LaCuO₂ ends, before relaxing and in one cell of its face, in O, LaCu at 0.7 Å, O at 1.3 Å", "TaNi₂ ends, before relaxing and in one cell of its face, in Ni, Ta at 1.3 Å, Ni at 2.6 Å"], "other_endings": [], "bonding": "shortest distance across 1.85 Å (Ni–O, the film's atom first); contacts within 1.17 times their covalent radii and 0.7 Å of both atoms' shortest: Ni–O 4.3 per nm² at 1.85–2.04 Å, Ta–O 1.4 per nm² at 1.97 Å, Ni–Cu 14.4 per nm² at 2.36–2.81 Å, Ta–Cu 4.3 per nm² at 2.60–2.79 Å, Ni–La 1.4 per nm² at 3.12 Å", "structure": {"cell_A": [[3.832, 6.054, 0.0], [-7.664, 6.054, 0.0], [0.0, 0.0, 43.2]], "symbols": "O La Cu O O La Cu O O La Cu O O La Cu O O La Cu O O La Cu O O La Cu O O La Cu O O La Cu O O La Cu O O La Cu O O La Cu O O La Cu O O La Cu O O La Cu O O La Cu O O La Cu O O La Cu O Ni Ta Ni Ni Ta Ni Ni Ta Ni Ni Ta Ni Ni Ta Ni Ni Ta Ni Ni Ta Ni Ni Ta Ni Ni Ta Ni Ni Ta Ni Ni Ta Ni Ni Ta Ni Ni Ta Ni Ni Ta Ni Ni Ta Ni Ni Ta Ni Ni Ta Ni Ni Ta Ni Ni Ta Ni Ni Ta Ni Ni Ta Ni", "substrate_atoms": 72, "positions_from_the_learned_potential_A": [[-3.83, 10.7, 7.42], [-5.74, 5.85, 7.91], [-3.83, 9.02, 8.0], [0.01, 7.3, 8.5], [-5.74, 5.86, 10.26], [-3.83, 7.24, 10.9], [-1.91, 10.24, 10.93], [-1.92, 8.56, 11.57], [-3.83, 7.12, 13.33], [-1.92, 8.47, 13.99], [-3.83, 11.5, 13.99], [-3.83, 3.77, 14.65], [-1.92, 8.33, 16.42], [-3.83, 9.68, 17.08], [-1.92, 6.66, 17.08], [-5.75, 4.98, 17.74], [-3.83, 9.56, 19.51], [-5.75, 4.83, 20.2], [-3.83, 7.86, 20.08], [-0.01, 6.2, 20.71], [-5.79, 5.1, 22.55], [-3.74, 6.24, 23.13], [-2.09, 9.97, 24.11], [-2.04, 7.89, 23.57], [0.0, 4.65, 7.42], [1.92, 5.85, 7.91], [0.01, 2.96, 8.0], [-3.83, 7.3, 8.5], [1.92, 5.86, 10.26], [0.0, 1.18, 10.9], [1.92, 4.19, 10.93], [-5.75, 8.56, 11.57], [0.0, 1.06, 13.33], [-5.75, 8.47, 13.99], [-0.0, 5.44, 13.99], [-3.83, 9.82, 14.65], [-5.75, 8.33, 16.42], [-0.0, 3.63, 17.08], [-5.75, 6.66, 17.08], [1.92, 4.98, 17.74], [0.02, 3.51, 19.49], [1.91, 4.82, 20.18], [0.0, 1.81, 20.02], [-3.8, 6.2, 20.75], [1.96, 5.0, 22.59], [-0.04, 0.41, 23.07], [2.06, 3.62, 23.79], [-5.38, 7.86, 24.45], [-3.83, 4.65, 7.42], [-1.91, 5.85, 7.91], [0.01, 9.02, 8.0], [0.01, 1.24, 8.5], [-1.91, 5.86, 10.26], [0.0, 7.24, 10.9], [-1.91, 4.19, 10.93], [-1.92, 2.51, 11.57], [0.0, 7.12, 13.33], [-1.92, 2.42, 13.99], [-3.83, 5.44, 13.99], [-0.0, 3.77, 14.65], [-1.92, 2.28, 16.42], [-3.83, 3.63, 17.08], [1.92, 6.66, 17.08], [-1.92, 4.98, 17.74], [-3.85, 3.51, 19.5], [-1.92, 4.79, 20.19], [-0.01, 7.85, 20.02], [-0.03, 0.17, 20.7], [-1.89, 4.89, 22.57], [-0.07, 6.47, 23.08], [-1.6, 3.59, 24.08], [-1.97, 1.67, 23.62], [-4.27, 10.59, 35.78], [-4.81, 8.43, 34.56], [-4.26, 10.59, 33.22], [-4.81, 8.43, 31.96], [-4.26, 10.59, 30.66], [0.11, 0.63, 29.37], [-4.34, 10.5, 28.06], [-4.81, 8.39, 26.38], [-4.13, 10.75, 25.53], [1.75, 7.13, 35.78], [1.21, 4.97, 34.56], [1.76, 7.13, 33.22], [1.21, 4.97, 31.96], [1.76, 7.13, 30.66], [-1.46, 3.21, 29.37], [1.74, 7.11, 28.07], [1.22, 4.96, 26.7], [1.83, 7.29, 25.48], [0.66, 2.8, 35.78], [0.11, 0.64, 34.56], [0.66, 2.81, 33.22], [0.12, 0.65, 31.96], [0.67, 2.81, 30.66], [1.19, 4.97, 29.34], [0.84, 2.78, 28.03], [0.08, 0.65, 26.87], [0.4, 2.84, 25.51], [-3.72, 3.67, 35.78], [-0.44, 7.56, 34.56], [-3.72, 3.67, 33.22], [-0.43, 7.56, 31.96], [-3.71, 3.67, 30.66], [-3.19, 5.85, 29.36], [-3.71, 3.68, 28.13], [-0.39, 7.56, 26.83], [-3.74, 3.74, 25.57], [-0.98, 5.4, 35.78], [-1.53, 3.24, 34.56], [-0.98, 5.4, 33.22], [-1.52, 3.24, 31.96], [-0.98, 5.4, 30.66], [-0.46, 7.58, 29.37], [-0.99, 5.44, 28.12], [-1.54, 3.29, 26.85], [-1.03, 5.38, 25.62], [-5.36, 6.26, 35.78], [-2.08, 10.16, 34.56], [-5.36, 6.27, 33.22], [-2.07, 10.16, 31.96], [-5.36, 6.27, 30.66], [-4.75, 8.41, 29.37], [-5.35, 6.38, 28.05], [-2.1, 10.12, 26.83], [-5.55, 6.03, 25.53], [-2.63, 7.99, 35.78], [-3.17, 5.83, 34.56], [-2.62, 8.0, 33.22], [-3.17, 5.83, 31.96], [-2.62, 8.0, 30.66], [-2.09, 10.18, 29.36], [-2.68, 7.98, 28.0], [-3.21, 5.83, 26.79], [-2.31, 7.91, 25.4]], "relaxed_positions_A": [[-3.83, 10.7, 7.42], [-5.74, 5.85, 7.91], [-3.83, 9.02, 8.0], [0.01, 7.3, 8.5], [-5.74, 5.86, 10.26], [-3.83, 7.24, 10.9], [-1.91, 10.24, 10.93], [-1.92, 8.56, 11.57], [-3.83, 7.12, 13.33], [-1.92, 8.47, 13.99], [-3.83, 11.5, 13.99], [-3.83, 3.77, 14.65], [-1.92, 8.33, 16.42], [-3.83, 9.68, 17.08], [-1.92, 6.66, 17.08], [-5.75, 4.98, 17.74], [-3.84, 9.52, 19.52], [-5.77, 4.82, 20.2], [-3.84, 7.84, 20.1], [-0.04, 6.21, 20.64], [-5.8, 4.97, 22.58], [-3.76, 6.14, 23.17], [-1.99, 9.87, 24.19], [-2.14, 7.88, 23.63], [0.0, 4.65, 7.42], [1.92, 5.85, 7.91], [0.01, 2.96, 8.0], [-3.83, 7.3, 8.5], [1.92, 5.86, 10.26], [0.0, 1.18, 10.9], [1.92, 4.19, 10.93], [-5.75, 8.56, 11.57], [0.0, 1.06, 13.33], [-5.75, 8.47, 13.99], [0.0, 5.44, 13.99], [-3.83, 9.82, 14.65], [-5.75, 8.33, 16.42], [0.0, 3.63, 17.08], [-5.75, 6.66, 17.08], [1.92, 4.98, 17.74], [0.01, 3.48, 19.5], [1.9, 4.81, 20.21], [0.0, 1.79, 20.05], [-3.82, 6.18, 20.77], [1.87, 5.08, 22.57], [-0.05, 0.31, 23.12], [1.42, 4.38, 24.28], [-5.47, 7.58, 24.65], [-3.83, 4.65, 7.42], [-1.91, 5.85, 7.91], [0.01, 9.02, 8.0], [0.01, 1.24, 8.5], [-1.91, 5.86, 10.26], [0.0, 7.24, 10.9], [-1.91, 4.19, 10.93], [-1.92, 2.51, 11.57], [0.0, 7.12, 13.33], [-1.92, 2.42, 13.99], [-3.83, 5.44, 13.99], [0.0, 3.77, 14.65], [-1.92, 2.28, 16.42], [-3.83, 3.63, 17.08], [1.92, 6.66, 17.08], [-1.92, 4.98, 17.74], [-3.85, 3.5, 19.49], [-1.92, 4.77, 20.21], [-0.03, 7.85, 19.97], [-0.02, 0.15, 20.73], [-1.86, 4.92, 22.59], [-0.11, 6.65, 22.99], [-1.53, 3.57, 24.16], [-1.94, 1.66, 23.69], [-4.21, 10.44, 35.87], [-4.75, 8.27, 34.65], [-4.2, 10.44, 33.31], [-4.75, 8.28, 32.05], [-4.2, 10.44, 30.75], [0.16, 0.47, 29.44], [-4.26, 10.34, 28.16], [-4.81, 8.2, 26.39], [-4.11, 10.58, 25.63], [1.81, 6.98, 35.87], [1.27, 4.82, 34.65], [1.82, 6.98, 33.31], [1.27, 4.82, 32.05], [1.82, 6.98, 30.75], [-1.41, 3.07, 29.45], [1.8, 6.98, 28.15], [1.3, 4.81, 26.84], [1.85, 7.2, 25.53], [0.72, 2.65, 35.87], [0.17, 0.49, 34.65], [0.72, 2.66, 33.31], [0.18, 0.5, 32.05], [0.73, 2.66, 30.75], [1.25, 4.83, 29.44], [0.87, 2.64, 28.1], [0.14, 0.46, 26.96], [0.47, 2.67, 25.6], [-3.66, 3.52, 35.87], [-0.38, 7.41, 34.65], [-3.66, 3.52, 33.31], [-0.37, 7.41, 32.05], [-3.65, 3.52, 30.75], [-3.12, 5.69, 29.45], [-3.64, 3.56, 28.21], [-0.34, 7.41, 26.94], [-3.68, 3.55, 25.66], [-0.92, 5.25, 35.87], [-1.47, 3.09, 34.65], [-0.92, 5.25, 33.31], [-1.46, 3.09, 32.05], [-0.92, 5.25, 30.75], [-0.38, 7.44, 29.44], [-0.94, 5.29, 28.2], [-1.47, 3.16, 26.92], [-0.85, 5.26, 25.68], [-5.3, 6.11, 35.87], [-2.02, 10.0, 34.65], [-5.3, 6.12, 33.31], [-2.01, 10.01, 32.05], [-5.3, 6.12, 30.75], [-4.72, 8.26, 29.46], [-5.26, 6.21, 28.12], [-2.05, 9.93, 26.94], [-5.46, 5.8, 25.65], [-2.57, 7.84, 35.87], [-3.11, 5.68, 34.65], [-2.56, 7.85, 33.31], [-3.11, 5.68, 32.05], [-2.56, 7.85, 30.75], [-2.03, 10.03, 29.45], [-2.63, 7.78, 28.08], [-3.13, 5.67, 26.84], [-2.28, 7.82, 25.48]], "largest_force_eV_per_A": 0.077}, "notes_on_the_results": {"warnings": ["The joined cell has rearranged, moving an atom of Cu in LaCuO₂ by 1.8 Å, and another search could end elsewhere.", "The crystals have begun to react or mix, and the values include that. These atoms have lost at least half of their shortest bonds to their own crystal, and are bonded to the other: 1 Cu of LaCuO₂ (from O to Ni) and 1 O of LaCuO₂ (from Cu to Ta)."]}, "run_times": ["structure search with the learned potential PET-MAD and D3 (135 atoms): 237 s on 16 vCPUs (AMD EPYC).", "r²SCAN+rVV10 potentials and edges of a bulk crystal in our DFT code (4 atoms): 9 s on 16 vCPUs (Intel Xeon).", "HSE06 band edges of a bulk crystal in our DFT code (4 atoms): 7 s on 16 vCPUs (AMD EPYC).", "r²SCAN+rVV10 relaxation of a slab in our DFT code, 3 runs (63 to 135 atoms): 34 to 817 s each on 16 vCPUs (Intel Xeon).", "r²SCAN+rVV10 single point of a slab in our DFT code (135 atoms): 514 s on 60 vCPUs (Intel Xeon).", "r²SCAN+rVV10 single point of a slab in our DFT code, 2 runs (63 to 72 atoms): 96 to 109 s each on 16 vCPUs (AMD EPYC, Intel Xeon)."]}